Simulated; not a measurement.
{"formula": "BiMgO3", "space_group": "P2_1/c", "property": "phonon spectrum", "method": {"name": "harmonic phonons by finite displacements in r²SCAN", "program": "Our DFT code for the forces and phonopy 4.13 for the interpolation, with our own scripts for the force constants and sums", "known_error": "In our tests of r²SCAN, 11 of 136 crystals with a measured structure had an imaginary mode, and in 7 crystals whose lowest mode was at 20i to 73i cm⁻¹, VASP's lay within 9 cm⁻¹ of it."}, "notes": ["The force constants are from frozen waves at 8 distinct wavevectors, on a superlattice that is at least 11 Å across.", "The LO–TO splitting is from Born charges and ε∞ found by perturbation theory in our DFT code with r²SCAN.", "The optical frequencies at Γ are without the shift of the longitudinal modes.", "The zone's boundary is listed only where a wave doubles the cell.", "The dispersion's lines are in the reciprocal axes of the conventional cell, and run from Γ up to the wave that doubles the primitive cell. A point with * is interpolated, which is least sure for the lowest branches, and can make a real mode imaginary. At ζ = 0 the longitudinal modes have their shift for that direction.", "A negative frequency is an imaginary one.", "Wavevectors q are in the reciprocal axes of the conventional cell.", "The vibrations are calculated without spin–orbit coupling, which can shift them with such heavy atoms.", "The remaining notes are on the crystal's structure and ground state.", "The gap in r²SCAN is typically 20 to 30% too narrow, by our tests.", "With spin–orbit coupling a gap in r²SCAN is usually too narrow, so it needn't be nearer the real one than the gap without."], "caution": "Some of these results are doubtful; see the notes after them.", "values": {"has_imaginary_modes": true, "most_imaginary_frequency_cm-1": -73, "most_imaginary_at": "Γ", "highest_frequency_cm-1": 658, "optical_frequencies_at_gamma_cm-1": [-73, -43, 28, 66, 69, 89, 90, 110, 115, 129, 140, 159, 165, 181, 181, 202, 213, 224, 231, 235, 235, 250, 256, 263, 284, 300, 309, 316, 316, 320, 333, 336, 341, 346, 360, 385, 399, 412, 419, 432, 434, 438, 445, 460, 465, 482, 491, 494, 497, 519, 522, 533, 544, 556, 595, 612, 618], "highest_longitudinal_frequency_at_gamma_cm-1": 641, "frequencies_at_zone_boundary_cm-1": {"q = (0, 1/2, 0)": [-56, -56, 49, 49, 58, 58, 82, 82, 97, 97, 116, 116, 122, 122, 169, 169, 179, 179, 194, 194, 219, 219, 251, 251, 267, 267, 272, 272, 315, 315, 320, 320, 327, 327, 333, 333, 350, 350, 392, 392, 412, 412, 422, 422, 430, 430, 447, 447, 492, 492, 505, 505, 525, 525, 552, 552, 603, 603, 633, 633], "q = (1/2, 0, 0)": [-54, -23, 22, 58, 58, 64, 81, 90, 93, 93, 108, 110, 122, 132, 132, 142, 150, 158, 194, 228, 235, 237, 237, 258, 264, 267, 278, 288, 298, 299, 304, 309, 324, 331, 339, 341, 358, 358, 401, 405, 406, 413, 428, 434, 439, 442, 448, 450, 483, 487, 498, 511, 520, 522, 540, 548, 606, 610, 628, 630], "q = (0, 1/2, 1/2)": [-40, -40, 48, 48, 78, 78, 83, 83, 101, 101, 104, 104, 110, 110, 165, 165, 166, 166, 208, 208, 237, 237, 244, 244, 268, 268, 292, 292, 304, 304, 311, 311, 320, 320, 337, 337, 342, 342, 405, 405, 407, 407, 425, 425, 430, 430, 455, 455, 494, 494, 504, 504, 511, 511, 558, 558, 602, 602, 631, 631], "q = (1/2, 1/2, 1/2)": [-20, -20, 50, 50, 63, 63, 80, 80, 85, 85, 110, 110, 121, 121, 163, 163, 165, 165, 223, 223, 227, 227, 238, 238, 249, 249, 281, 281, 283, 283, 294, 294, 346, 346, 356, 356, 364, 364, 401, 401, 401, 401, 414, 414, 446, 446, 452, 452, 491, 491, 517, 517, 524, 524, 556, 556, 564, 564, 653, 653], "q = (1/2, 0, 1/2)": [11, 11, 36, 36, 61, 61, 69, 69, 91, 91, 107, 107, 117, 117, 147, 147, 174, 174, 206, 206, 237, 237, 240, 240, 272, 272, 280, 280, 291, 291, 298, 298, 338, 338, 348, 348, 356, 356, 399, 399, 412, 412, 428, 428, 432, 432, 450, 450, 494, 494, 504, 504, 526, 526, 538, 538, 606, 606, 634, 634], "q = (0, 0, 1/2)": [28, 28, 40, 40, 67, 67, 84, 84, 95, 95, 102, 102, 131, 131, 149, 149, 176, 176, 202, 202, 219, 219, 246, 246, 271, 271, 280, 280, 297, 297, 323, 323, 335, 335, 336, 336, 351, 351, 401, 401, 424, 424, 440, 440, 458, 458, 468, 468, 478, 478, 498, 498, 533, 533, 551, 551, 593, 593, 615, 615], "q = (1/2, 1/2, 0)": [41, 41, 51, 51, 62, 62, 83, 83, 105, 105, 109, 109, 128, 128, 142, 142, 162, 162, 205, 205, 236, 236, 245, 245, 249, 249, 268, 268, 295, 295, 313, 313, 336, 336, 355, 355, 359, 359, 396, 396, 403, 403, 423, 423, 440, 440, 458, 458, 496, 496, 511, 511, 519, 519, 557, 557, 567, 567, 650, 650]}, "dispersion_cm-1": {"(ζ, 0, 0)": {"ζ = 0": [-59, -43, 0, 0, 0, 28, 66, 70, 89, 105, 110, 128, 129, 157, 159, 165, 181, 190, 202, 213, 224, 232, 235, 235, 250, 256, 282, 300, 309, 316, 316, 317, 329, 333, 336, 345, 346, 360, 385, 404, 412, 419, 434, 438, 445, 456, 460, 465, 482, 494, 497, 509, 519, 527, 533, 556, 595, 612, 618, 636], "ζ = 1/4*": [-49, 27, 37, 40, 63, 66, 74, 79, 90, 96, 106, 106, 119, 136, 151, 156, 156, 180, 199, 222, 223, 228, 240, 246, 259, 272, 279, 287, 291, 309, 316, 318, 330, 331, 338, 344, 345, 364, 389, 404, 410, 415, 426, 434, 441, 452, 456, 459, 487, 487, 497, 510, 526, 534, 539, 540, 600, 614, 622, 630], "ζ = 1/2": [-54, -23, 22, 58, 58, 64, 81, 90, 93, 93, 108, 110, 122, 132, 132, 142, 150, 158, 194, 228, 235, 237, 237, 258, 264, 267, 278, 288, 298, 299, 304, 309, 324, 331, 339, 341, 358, 358, 401, 405, 406, 413, 428, 434, 439, 442, 448, 450, 483, 487, 498, 511, 520, 522, 540, 548, 606, 610, 628, 630]}, "(0, ζ, 0)": {"ζ = 0": [-73, -8, 0, 0, 0, 35, 67, 69, 90, 94, 114, 115, 129, 140, 160, 165, 181, 183, 202, 224, 224, 231, 235, 250, 253, 256, 263, 284, 309, 316, 316, 320, 333, 336, 337, 341, 346, 364, 385, 399, 419, 423, 432, 434, 438, 460, 463, 465, 482, 491, 494, 519, 522, 533, 544, 553, 595, 612, 618, 626], "ζ = 1/4*": [-39, -18, 29, 41, 53, 64, 73, 78, 82, 88, 98, 118, 134, 138, 157, 159, 172, 177, 198, 218, 218, 227, 248, 251, 258, 262, 264, 292, 306, 308, 315, 321, 328, 331, 336, 344, 350, 360, 386, 400, 417, 419, 425, 429, 432, 443, 453, 456, 483, 498, 506, 507, 515, 529, 546, 550, 597, 613, 626, 632], "ζ = 1/2": [-56, -56, 49, 49, 58, 58, 82, 82, 97, 97, 116, 116, 122, 122, 169, 169, 179, 179, 194, 194, 219, 219, 251, 251, 267, 267, 272, 272, 315, 315, 320, 320, 327, 327, 333, 333, 350, 350, 392, 392, 412, 412, 422, 422, 430, 430, 447, 447, 492, 492, 505, 505, 525, 525, 552, 552, 603, 603, 633, 633]}, "(0, 0, ζ)": {"ζ = 0": [-43, 0, 0, 0, 28, 30, 66, 70, 89, 110, 115, 115, 129, 159, 165, 172, 181, 185, 202, 213, 224, 235, 235, 244, 250, 256, 266, 290, 300, 309, 316, 316, 333, 333, 336, 346, 354, 360, 385, 412, 419, 430, 434, 438, 445, 460, 464, 465, 482, 494, 497, 517, 519, 533, 544, 556, 592, 595, 612, 618], "ζ = 1/4*": [-25, 19, 28, 32, 53, 54, 68, 75, 82, 105, 109, 114, 119, 153, 163, 166, 169, 187, 200, 208, 222, 224, 241, 247, 258, 268, 271, 285, 295, 307, 316, 321, 332, 335, 338, 344, 349, 358, 391, 409, 420, 427, 438, 439, 453, 459, 463, 466, 481, 490, 497, 504, 529, 534, 546, 554, 592, 594, 613, 617], "ζ = 1/2": [28, 28, 40, 40, 67, 67, 84, 84, 95, 95, 102, 102, 131, 131, 149, 149, 176, 176, 202, 202, 219, 219, 246, 246, 271, 271, 280, 280, 297, 297, 323, 323, 335, 335, 336, 336, 351, 351, 401, 401, 424, 424, 440, 440, 458, 458, 468, 468, 478, 478, 498, 498, 533, 533, 551, 551, 593, 593, 615, 615]}}, "density_of_states": {"bin_width_cm-1": 40, "percent_of_modes": [2, 8, 9, 5, 5, 6, 8, 8, 10, 3, 9, 6, 7, 6, 2, 3, 2], "percent_imaginary": 2.0}, "mean_frequency_cm-1": null, "zero_point_energy_meV_per_atom": null, "vibrational_entropy_J_per_K_mol_atoms": null, "isochoric_heat_capacity_J_per_K_mol_atoms": null}, "structure": {"cell": {"a": 5.603, "b": 5.657, "c": 9.811, "beta": 124.61}, "sites": [["Bi", "2a", 0, 0, 0], ["Bi", "2d", 0.5, 0, 0.5], ["Mg", "4e", 0.242, 0.0213, 0.7196], ["O", "4e", 0.1278, 0.1422, 0.4613], ["O", "4e", 0.2436, 0.6895, 0.3902], ["O", "4e", 0.4135, 0.1346, 0.2716]], "relaxed_in": "r²SCAN", "starting_structure": "a guess, made by putting other elements into another crystal's structure, and relaxing or resizing it with learned potentials"}, "ground_state": {"method": "r²SCAN", "program": "our DFT code", "energy_above_hull_meV_per_atom": 117, "magnetic_order": "none"}, "notes_on_the_results": {"notes": ["There are imaginary modes at 5 of the 8 wavevectors that were calculated. The lowest calculated mode is 73i cm⁻¹ at Γ. It has 60% of its kinetic energy on O and 36% on Bi. O moves furthest. So the crystal would distort at 0 K, unless zero-point motion prevents it. Heat can make such a structure stable, which harmonic phonons can't show.", "The sums over the modes don't count as values, since they need every mode to be real. With every imaginary mode, which is 2.0% of all, taken as a real one of the same size, the sums over the zone give a mean frequency of 305 cm⁻¹, a zero-point energy of 56.8 meV per atom, and at 298 K an entropy of 24.0 and a heat capacity of 20.2 J/(K·mol of atoms). The lowest gap in the spectrum runs from 372 to 385 cm⁻¹.", "The remaining notes are on the crystal's structure and ground state.", "Another structure of this formula, one built by analogy with a form of BaBiO₃, in space group R-3, lies 18 meV per atom below the crystal."]}, "run_times": {"this_property": ["Our DFT code, r²SCAN single point, 145 runs: from 11 s (20 atoms, 128 k-points) to 74 s (40 atoms, 4×4×4 k-mesh) on 16 vCPUs (AMD EPYC), summing to 93 min.", "Our DFT code, r²SCAN DFPT permittivity and Born charges with their ground state (20 atoms, 75 k-points, further k-points of its own for the field's response): 23 s on 16 vCPUs (AMD EPYC).", "phonopy, phonon spectrum and thermal properties from given force constants (20 atoms): 7 s on 4 vCPUs (AMD EPYC).", "phonopy, phonon density of states from given force constants (20 atoms): 3 s on 4 vCPUs (AMD EPYC).", "phonopy, phonon dispersion from given force constants (20 atoms): 2 s on 4 vCPUs (AMD EPYC).", "Together these used 25 vCPU-hours."]}}